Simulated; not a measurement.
{"kind": "a ferroelectric domain wall in a random alloy", "material": "Al₀.₇₄₁Ca₀.₁₃₀Hf₀.₁₃₀N", "phase": "wurtzite (P6₃mc), whose non-polar parent has flat hexagonal layers. That phase is assumed, and needn't be the stable one, nor switch in practice", "condition": "on its own relaxed lattice", "wall": "180° wall on (10-10), the zigzag inversion boundary IDB*", "method": "Plane-wave PAW DFT at 0 K, with no applied field and no zero-point energy, in the DFT code, whose builds are named with the runs below. The main method is r²SCAN+rVV10, on whose forces the structures were relaxed. The periodic cell has 216 sites and two walls, and is 25 Å long. The learned potential PET-MAD proposed some starts and steps.", "no_result": "On relaxing in r²SCAN+rVV10, even a single domain didn't stay polar throughout. In its two polarities, 1 and 0 of its 54 rows went nearly halfway to reversing, or further.", "run_times": ["r²SCAN+rVV10 relaxation of the unit cell, with starts or steps proposed by the learned potential PET-MAD, and its Berry phases (4 atoms): 26 s on 8 vCPUs (AMD EPYC).", "r²SCAN+rVV10 relaxations and elastic bands of a clean wall in the DFT code, with starts or steps proposed by the learned potential PET-MAD (36 atoms): 259 s on 8 vCPUs (AMD EPYC).", "r²SCAN+rVV10 single points, with a search for lower electronic states (36 atoms): 39 s on 8 vCPUs (AMD EPYC).", "r²SCAN+rVV10 relaxations of the alloy's two single domains, in the DFT code, with starts or steps proposed by the learned potential PET-MAD (216 atoms): 467 s on 16 vCPUs (Intel Xeon)."]}